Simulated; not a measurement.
{"what": "One F atom of 5 eV hits a rearranged form of amorphous SiO₂ with F, along the normal, as an ion from a plasma would", "aimed_at": "point 1 of an evenly scattered sequence", "series": "Other records change one of the energy, the projectile, the angle, the aim and the surface.", "method": "Born–Oppenheimer dynamics on r²SCAN forces from plane-wave PAW DFT in VASP, at a cutoff of 400 eV, with the PAW files O_GW_new, Si_GW, H_GW and F_GW_new, the Γ point, Gaussian smearing of 0.08 eV and no dipole correction. Our script moved the atoms by velocity Verlet, with a varying time step. The slab was relaxed in r²SCAN, to forces of 0.12 eV/Å, and starts at rest, with no thermal or zero-point motion. The F arrives as a neutral atom with 5 eV far from the surface, and stands for an ion that has been neutralised on its way in. It starts spin-polarised, and the total spin is free to change. The atoms at the slab's back are on weak springs, with friction and a mass of at least 16 daltons, so that they take up the shock as a deep solid would. Atoms over 6.8 Å to the side of the first contact have a weaker friction, which takes up what would have spread sideways, unless the projectile has touched them or they're off their sites. Spin-polarised states are tried as atoms come loose. They're also tried every 70 steps while a bond is broken. If a trial's state is lower, and the atom or group that gains the moment is loose, that gets the difference back as motion, having been pulled back by too high a state. Otherwise the difference is lost. Whatever comes clear of the slab is taken out of the cell, and its energy is corrected for the rest of its way by calculating it and the slab apart. The run ends 60 fs after the last atom had 1 eV or was on its way out, or at a limit of time or steps. It goes on for up to 510 fs after the hardest collision while a halogen, or a projectile heavier than He, is driven in and most of the energy is potential, since it may then rebound. If a bond has changed, an atom other than H is over 2 Å from its place, or the slab has gained or lost an atom, it's then relaxed with its back held, which is a sudden quench.", "surface": "The slab was cut from a glass that the learned potential PET-MAD-S 1.6 quenched from the melt, and that r²SCAN+rVV10 relaxed to zero stress. Its lower part is held, and the cut bonds there are capped with H or OH. That potential chose which silanols to condense, and annealed the top, and r²SCAN+rVV10 then chose among several forms. F took the place of every silanol's OH, and one Si bears two. This is one patch of 1.5 nm² of one glass, whose sites differ from each other and from other patches'. It has strained small rings, and hollows about 5 Å deep. Its highest filled level lies at its back. All that, and any count in its name, describes the surface as it was first made. A further search with nothing added, on learned potentials and then in DFT, found a rearranged form, which is the start here. Its energy against the first, in eV a cell, is -1.61 in r²SCAN+rVV10, -1.81 in RPBE and -1.60 in rev-vdW-DF2. Back bonds broken: 3 Si–O. New ones: 3 Si–O. A real surface needn't have this form. For this impact it was repeated sideways, to 2 times the area. The cell is Si₅₈O₁₀₈F₁₂H₁₂, over 290 Å², and 10.7 Å thick. Here only 38 atoms count as its back, and the rest are free.", "known_errors": "This is one trajectory, and no yield or mean. The first collision changes smoothly with the aim and the energy, but what leaves and what damage stays can change wholly with a shift of a few tenths of an Å, as a real surface's vibrations would bring. The surface is undamaged, where one under a plasma is soon disordered. The electrons stay in their ground state, so an ion's neutralisation energy and any heating of the electrons are left out. Along the part of its path that lies no more than 1 Å outside the slab, Lindhard and Scharff's formula puts the projectile's loss to them at 0.4 eV (8% of its energy), which is only a rough guide for so slow an atom, and ignores the slab's gap, which should lessen it. The usual cells' sizes and frictions were tested with the learned potential NEP89 and a ZBL repulsion, on 780 impacts of Ar at 25 to 75 eV on 13 surfaces, against cells of about 800 to 1,500 atoms, which for the amorphous ones were wider but no deeper. The projectile's fate was the same in 97%, and the energy that it kept differed by a mean 0.4% of the impact's. Where either cell lost an atom off its top, both lost as many in about 70%. The counts of broken bonds differed by 28% of their mean. This sort of impact hasn't been checked against measurements.", "depths": "Depths count down from the host's top, which is the highest atom of its own elements in the slab at rest, outside any loose molecule, and are negative above that. Bonds are judged by distance.", "first_atoms_near_the_line_of_flight_in_r²SCAN": [{"atom": "F", "depth_Å": 1.39, "off_the_line_by_Å": 0.56, "bonded_to": "1 Si", "its_shortest_bond_Å": 1.57, "Bader_charge_e": -0.83}, {"atom": "Si", "depth_Å": 2.26, "off_the_line_by_Å": 0.92, "bonded_to": "3 O and 1 F", "its_shortest_bond_Å": 1.57, "Bader_charge_e": 3.24}, {"atom": "O", "depth_Å": 3.13, "off_the_line_by_Å": 1.32, "bonded_to": "2 Si", "its_shortest_bond_Å": 1.61, "Bader_charge_e": -1.6}, {"atom": "O", "depth_Å": 3.16, "off_the_line_by_Å": 1.89, "bonded_to": "2 Si", "its_shortest_bond_Å": 1.62, "Bader_charge_e": -1.62}], "outcome_in_r²SCAN": "The F stays, and once relaxed lies 0.6 Å beneath the host's top, bonded to 1 Si (1.60 Å). Nothing leaves within 235 fs. Once relaxed, atoms of the slab that have moved by over 1 Å: 1 F (it began 1.4 Å beneath the host's top). The furthest move is 1.30 Å. Bonds between its remaining atoms that are broken: none. New ones: none.", "the_trajectory_in_r²SCAN": {"fs": 235, "steps": 96, "the_projectile's_greatest_depth_Å": 1.31, "its_closest_approaches_Å": {"F": 1.49, "O": 2.04, "Si": 1.51}, "greatest_kinetic_energy_of_one_of_the_slab's_atoms_eV": {"O": {"in_the_trajectory": 0.38, "from_a_head-on_collision_of_two_free_atoms": 4.96}, "Si": {"in_the_trajectory": 0.82, "from_a_head-on_collision_of_two_free_atoms": 4.81}, "F": {"in_the_trajectory": 3.51, "from_a_head-on_collision_of_two_free_atoms": 5.0}}, "where_the_energy_is_at_the_end_eV": {"the_motion_of_all_that_left": 0.0, "the_motion_of_all_that_stayed": 1.92, "potential_energy": 1.74, "taken_up_by_friction": 1.37, "lost_by_the_total's_error": -0.02}, "some_steps": {"columns": ["fs", "the projectile's depth, Å", "its kinetic energy, eV", "its nearest atom, Å", "the slab's kinetic energy, eV", "the potential energy, eV"], "rows": [[1.3, -1.4, 5.02, "F 2.85", 0.0, -0.03], [10.1, -0.77, 5.05, "F 2.23", 0.01, -0.07], [19.0, -0.15, 4.01, "F 1.64", 0.07, 0.91], [23.7, 0.11, 1.99, "F 1.49", 0.74, 2.27], [37.5, 0.37, 0.68, "Si 2.11", 3.45, 0.82], [58.8, 0.8, 0.93, "Si 1.67", 2.16, 1.86], [88.6, 1.11, 0.64, "Si 1.68", 2.32, 1.98], [112.6, 1.31, 0.43, "Si 1.52", 1.89, 2.6], [154.5, 0.98, 0.08, "Si 1.60", 2.52, 2.02], [196.5, 1.13, 0.05, "Si 1.67", 2.21, 1.94]]}}, "the_hardest_collision": {"about": "The step with the greatest force on the projectile, before anything had left. Its potential energy counts from the slab at rest and the projectile far away, and is a single point in each method on r²SCAN's structures.", "fs": 23.7, "depth_Å": 0.11, "nearest_atom": "F", "distance_Å": 1.49, "r²SCAN_force_eV_per_Å": 11.9, "the_projectile's_kinetic_energy_eV": 1.99, "potential_energy_eV": {"r²SCAN": 2.27, "r²SCAN+rVV10": 2.21, "PBEsol": 1.8, "RPBE": 2.4}, "the_methods'_spread": "0.60 eV, which is 12% of the impact's energy"}, "afterwards": {"about": "The slab was relaxed in r²SCAN to forces of 0.05 eV/Å, which can leave a few tenths of an eV of strain. The lasting energy is that of this slab over the untouched slab's and the free projectile's. The other methods' are single points on r²SCAN's structures.", "lasting_energy_eV (negative is downhill)": {"r²SCAN": -0.65, "r²SCAN+rVV10": -0.71, "PBEsol": -1.18, "RPBE": -0.6}, "methods_on_its_sign": "they agree", "starting_places_with_no_like_atom_within_1_Å": "1 F", "net_moment_before_and_after_μB": [0.0, 1.0], "the_projectile's_place": "-0.07 0.11 -0.63", "the_furthest_moves_of_over_1_Å": ["F from 0.36 -0.43 -1.39 to 0.66 -0.90 -2.56"]}, "starting_structure": {"about": "36 atoms at and beneath the first contact, relaxed in r²SCAN. All places are in Cartesian Å, with x and y from the aim, and z from the host's top. The line of flight crosses x = y = 0 at z = 2.78.", "cell": [[11.864, 12.041, 0.0], [-12.232, 12.041, 0.0], [0.0, 0.0, 24.7]], "r²SCAN_gap_on_these_k-points_eV": 6.52, "atoms": ["F 4.53 1.48 0.84", "F 0.33 4.23 0.21", "O 2.47 2.71 0.00", "F -3.18 -2.47 0.00", "F 0.85 -3.90 -0.19", "Si 3.93 2.18 -0.43", "Si 1.18 3.33 -0.76", "O -1.56 -4.11 -1.17", "O 0.21 2.14 -1.27", "Si -2.95 -3.28 -1.33", "F 0.36 -0.43 -1.39", "Si 0.03 -4.22 -1.49", "O 3.81 1.10 -1.64", "O 1.75 4.20 -1.99", "Si 0.29 0.87 -2.26", "O -2.91 -2.21 -2.56", "O 0.44 -3.18 -2.65", "O -1.08 0.76 -3.13", "Si 3.25 0.81 -3.13", "O 1.63 0.96 -3.16", "O -3.22 2.38 -3.39", "O 3.68 -0.69 -3.55", "O 3.67 -3.30 -3.79", "O -2.25 -4.27 -3.90", "Si -2.48 -2.68 -4.05", "Si -1.85 1.82 -4.07", "O 3.90 1.86 -4.19", "Si 0.32 -2.80 -4.21", "O -0.73 2.95 -4.32", "O -1.07 -1.99 -4.44", "Si 3.19 -1.93 -4.48", "O 1.57 -1.85 -4.59", "Si -0.68 4.52 -4.67", "O 0.31 -4.16 -5.13", "O -2.38 1.22 -5.46", "O -0.77 0.17 -7.22"]}, "run_times": ["r²SCAN relaxation in VASP, 2 runs (190 atoms): 3,731 to 4,796 s each on 32 vCPUs (AMD EPYC, Intel Xeon).", "single points of a free atom or molecule in VASP, in several spin states (r²SCAN) (1 atoms): 80 s on 16 vCPUs (AMD EPYC).", "a leg of a r²SCAN trajectory in VASP, 5 runs (191 atoms): 1,998 to 7,674 s each on 32 vCPUs (AMD EPYC, Intel Xeon).", "r²SCAN relaxation in VASP, after an impact, 2 runs (191 atoms): 10,957 to 14,811 s each on 32 vCPUs (AMD EPYC).", "single points in VASP (r²SCAN, r²SCAN+rVV10, PBEsol, RPBE), 3 runs (190 to 191 atoms): 1,447 to 2,174 s each on 32 vCPUs (AMD EPYC).", "single points of a free atom or molecule in VASP, in several spin states (r²SCAN, r²SCAN+rVV10, PBEsol, RPBE) (1 atoms): 267 s on 16 vCPUs (AMD EPYC).", "r²SCAN single point in VASP, with Bader's charges by critic2 (190 atoms): 680 s on 32 vCPUs (AMD EPYC)."]}